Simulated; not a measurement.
{"formula": "V4SiTe4", "space_group": "Pbam", "property": "phonon spectrum", "method": {"name": "harmonic phonons by finite displacements in r²SCAN+rVV10", "program": "The DFT code for the forces and phonopy 4.13 for the interpolation, with our own scripts for the force constants and sums", "known_error": "In our tests on crystals that r²SCAN makes magnetic metals, the highest optical frequency at Γ, without any longitudinal shift, was typically 4% from the measured one and at worst 19% (12 crystals), but it gave a stable ferromagnet (hcp Co) a large imaginary mode in two programs."}, "notes": ["The force constants are from frozen waves at 8 distinct wavevectors, on a superlattice that is at least 9 Å across. The softest waves were calculated again with more k-points.", "The electrons are smeared by 0.15 eV, which weakens any anomaly that comes from the Fermi surface.", "The sums over the modes are given whether or not the crystal survives to each temperature, and leave out anharmonicity, thermal expansion, the electrons' part and the spins' part.", "The k-points can move a metal's low modes far: in our tests a denser mesh raised one by half in one metal, and made a large imaginary one real in another.", "The spectrum is that of this magnetic state, and weak moments that the real metal lacks could hide an instability.", "An instability that the Fermi surface causes between the calculated wavevectors could be missed, as could a weak one to a uniform strain.", "The Debye temperature is that of a Debye spectrum with the same mean frequency, and can lie far from the usual one, which rests on the sound waves.", "The dispersion's lines are in the reciprocal axes of the conventional cell, and run from Γ up to the wave that doubles the primitive cell. A point with * is interpolated, which is least sure for the lowest branches, and can make a real mode imaginary. On a superlattice under 10 Å across, a low mode with * can be off by half or more, as one was in our test of HfVGe. Only the lowest and the highest modes are listed, and … stands for the rest.", "Wavevectors q are in the reciprocal axes of the conventional cell.", "The values leave out spin–orbit coupling."], "caution": "Some of these results are doubtful; see the notes after them.", "values": {"has_imaginary_modes": false, "highest_frequency_cm-1": 650, "optical_frequencies_at_gamma_cm-1": [17, 19, 23, 30, 30, 68, 69, 71, 73, 82, 83, 85, 85, 90, 91, 92, 93, 93, 94, 95, 96, 97, 97, 97, 98, 98, 99, 99, 99, 100, 101, 101, 102, 102, 104, 106, 107, 128, 129, 130, 131, 133, 135, 143, 143, 143, 145, 184, 186, 188, 189, 189, 189, 190, 191, 202, 202, 207, 207, 208, 208, 208, 209, 224, 224, 262, 262, 265, 266, 269, 271, 272, 273, 275, 275, 280, 280, 282, 282, 283, 284, 285, 287, 292, 293, 296, 298, 300, 301, 303, 303, 305, 306, 329, 329, 403, 403, 411, 411, 474, 474, 481, 481, 650, 650], "frequencies_at_zone_boundary_cm-1": {"q = (0, 1/2, 0)": [13, 13, 13, 13, 21, 21, 26, 26, 70, 70, 71, 71, 84, 84, 84, 84, 91, 91, 93, 93, 94, 94, 94, 94, 95, 95, 98, 98, 98, 98, 99, 99, 100, 100, 100, 100, 103, 103, 106, 106, 128, 128, 131, 131, 133, 133, 143, 143, 144, 144, 186, 186, 187, 187, 189, 189, 190, 190, 202, 202, 208, 208, 208, 208, 209, 209, 223, 223, 262, 262, 262, 262, 265, 265, 272, 272, 274, 274, 279, 279, 280, 280, 283, 283, 286, 286, 293, 293, 297, 297, 300, 300, 302, 302, 305, 305, 329, 329, 403, 403, 411, 411, 474, 474, 481, 481, 650, 650], "q = (1/2, 0, 0)": [17, 17, 18, 18, 23, 23, 29, 29, 68, 68, 71, 71, 83, 83, 84, 84, 93, 93, 93, 93, 94, 94, 95, 95, 95, 95, 98, 98, 98, 98, 99, 99, 100, 100, 102, 102, 102, 102, 106, 106, 127, 127, 129, 129, 134, 134, 144, 144, 145, 145, 185, 185, 186, 186, 189, 189, 191, 191, 202, 202, 207, 207, 208, 208, 209, 209, 223, 223, 262, 262, 264, 264, 264, 264, 272, 272, 274, 274, 279, 279, 280, 280, 283, 283, 287, 287, 293, 293, 296, 296, 300, 300, 303, 303, 306, 306, 329, 329, 403, 403, 411, 411, 474, 474, 481, 481, 650, 650], "q = (1/2, 1/2, 0)": [18, 18, 18, 18, 21, 21, 31, 31, 68, 68, 71, 71, 83, 83, 85, 85, 92, 92, 93, 93, 94, 94, 96, 96, 96, 96, 98, 98, 98, 98, 99, 99, 99, 99, 101, 101, 103, 103, 104, 104, 128, 128, 130, 130, 133, 133, 144, 144, 145, 145, 185, 185, 186, 186, 189, 189, 191, 191, 202, 202, 207, 207, 208, 208, 209, 209, 223, 223, 262, 262, 263, 263, 264, 264, 272, 272, 274, 274, 279, 279, 280, 280, 283, 283, 287, 287, 293, 293, 296, 296, 300, 300, 303, 303, 306, 306, 329, 329, 403, 403, 411, 411, 474, 474, 481, 481, 650, 650], "q = (0, 0, 1/2)": [68, 69, 72, 73, 74, 74, 76, 76, 77, 77, 78, 78, 81, 82, 82, 82, 83, 94, 96, 97, 98, 98, 98, 99, 105, 105, 106, 108, 109, 111, 112, 112, 119, 119, 120, 120, 123, 123, 124, 125, 127, 127, 128, 130, 140, 140, 140, 140, 161, 169, 170, 171, 180, 180, 181, 181, 205, 206, 211, 212, 216, 217, 221, 222, 223, 230, 238, 239, 245, 245, 246, 246, 260, 261, 261, 262, 264, 264, 266, 267, 271, 271, 274, 274, 275, 275, 278, 278, 285, 285, 286, 286, 314, 315, 315, 316, 425, 425, 427, 430, 442, 442, 445, 446, 516, 516, 516, 517], "q = (1/2, 0, 1/2)": [70, 70, 71, 71, 73, 73, 76, 76, 77, 77, 79, 79, 80, 80, 82, 82, 84, 84, 97, 97, 98, 98, 100, 100, 106, 106, 107, 107, 110, 110, 110, 110, 118, 118, 118, 118, 123, 123, 124, 124, 129, 129, 129, 129, 140, 140, 140, 140, 162, 162, 171, 171, 180, 180, 181, 181, 202, 202, 211, 211, 216, 216, 222, 222, 224, 224, 239, 239, 244, 244, 246, 246, 261, 261, 261, 261, 264, 264, 267, 267, 270, 270, 274, 274, 275, 275, 278, 278, 285, 285, 286, 286, 314, 314, 316, 316, 426, 426, 428, 428, 442, 442, 446, 446, 516, 516, 516, 516], "q = (1/2, 1/2, 1/2)": [70, 70, 71, 71, 76, 76, 76, 76, 76, 76, 78, 78, 81, 81, 83, 83, 84, 84, 98, 98, 98, 98, 99, 99, 107, 107, 107, 107, 110, 110, 110, 110, 118, 118, 119, 119, 123, 123, 124, 124, 128, 128, 129, 129, 140, 140, 140, 140, 163, 163, 172, 172, 180, 180, 181, 181, 202, 202, 211, 211, 217, 217, 222, 222, 222, 222, 239, 239, 244, 244, 246, 246, 261, 261, 261, 261, 264, 264, 267, 267, 270, 270, 274, 274, 275, 275, 278, 278, 285, 285, 286, 286, 314, 314, 316, 316, 426, 426, 428, 428, 442, 442, 446, 446, 516, 516, 516, 516], "q = (0, 1/2, 1/2)": [71, 71, 71, 71, 73, 73, 76, 76, 78, 78, 78, 78, 81, 81, 83, 83, 87, 87, 96, 96, 98, 98, 98, 98, 105, 105, 106, 106, 111, 111, 112, 112, 119, 119, 119, 119, 123, 123, 125, 125, 128, 128, 129, 129, 140, 140, 140, 140, 165, 165, 170, 170, 179, 179, 181, 181, 205, 205, 211, 211, 216, 216, 222, 222, 226, 226, 238, 238, 245, 245, 246, 246, 261, 261, 261, 261, 264, 264, 266, 266, 271, 271, 274, 274, 275, 275, 278, 278, 286, 286, 286, 286, 315, 315, 315, 315, 426, 426, 428, 428, 442, 442, 446, 446, 516, 516, 516, 516]}, "dispersion_cm-1": {"(ζ, 0, 0)": {"ζ = 0": [0, 0, 0, 17, 19, 23, 30, 30, 68, 69, 71, 73, 82, 83, 85, 85, 90, "…", 474, 474, 481, 481, 650, 650], "ζ = 1/4*": [11, 12, 15, 18, 20, 25, 28, 28, 68, 69, 70, 72, 83, 83, 85, "…", 474, 474, 481, 481, 650, 650], "ζ = 1/2": [17, 17, 18, 18, 23, 23, 29, 29, 68, 68, 71, 71, 83, 83, 84, 84, 93, 93, 93, 93, 94, 94, 95, 95, 95, 95, 98, 98, 98, 98, 99, 99, "…", 403, 403, 411, 411, 474, 474, 481, 481, 650, 650]}, "(0, ζ, 0)": {"ζ = 0": [0, 0, 0, 17, 19, 23, 30, 30, 68, 69, 71, 73, 82, 83, 85, 85, 90, "…", 474, 474, 481, 481, 650, 650], "ζ = 1/4*": [7, 7, 11, 17, 18, 23, 27, 29, 69, 69, 71, 72, 83, 83, 85, 85, 91, "…", 474, 474, 481, 481, 650, 650], "ζ = 1/2": [13, 13, 13, 13, 21, 21, 26, 26, 70, 70, 71, 71, 84, 84, 84, 84, 91, 91, 93, 93, 94, 94, 94, 94, 95, 95, 98, 98, 99, 99, "…", 403, 403, 411, 411, 474, 474, 481, 481, 650, 650]}, "(0, 0, ζ)": {"ζ = 0": [0, 0, 0, 17, 19, 23, 30, 30, 68, 69, 71, 73, 82, 83, 85, 85, 90, "…", 474, 474, 481, 481, 650, 650], "ζ = 1/4*": [44, 44, 45, 46, 48, 52, 75, 76, 79, 81, 81, 81, 83, 83, 85, 86, "…", 463, 468, 468, 614, 615], "ζ = 1/2": [68, 69, 72, 73, 74, 74, 76, 76, 77, 77, 78, 78, 81, 82, 82, "…", 446, 516, 516, 516, 517]}}, "density_of_states": {"bin_width_cm-1": 40, "percent_of_modes": [3, 7, 27, 9, 9, 9, 16, 10, 1, 0, 4, 4, 0, 0, 0, 1, 1]}, "mean_frequency_cm-1": 203, "mean_frequency_by_element_cm-1": {"V": 243, "Si": 421, "Te": 108}, "debye_temperature_of_the_mean_frequency_K": 389, "widest_gap_cm-1": 13, "branch_groups": [{"branches": 96, "range_cm-1": [0, 316], "kinetic_energy_percent": {"Te": 50, "V": 48}}, {"branches": 12, "range_cm-1": [329, 650], "kinetic_energy_percent": {"Si": 85, "V": 15}}], "zero_point_energy_meV_per_atom": 37.7, "vibrational_free_energy_meV_per_atom": {"50 K": 37, "100 K": 33, "200 K": 15, "298 K": -13, "600 K": -140, "1000 K": -368}, "vibrational_entropy_J_per_K_mol_atoms": {"50 K": 3.7, "100 K": 10.9, "200 K": 23.0, "298 K": 31.6, "600 K": 48.1, "1000 K": 60.7}, "isochoric_heat_capacity_J_per_K_mol_atoms": {"50 K": 6.8, "100 K": 14.0, "200 K": 20.4, "298 K": 22.6, "600 K": 24.3, "1000 K": 24.7}, "isochoric_specific_heat_at_298_K_J_per_g_K": 0.274, "mean_on_site_force_constant_N_per_m": {"V": 193, "Si": 320, "Te": 104}, "rms_displacement_along_one_axis_at_298_K_Å": {"V": 0.085, "Si": 0.077, "Te": 0.102}, "rms_displacement_along_one_axis_at_0_K_Å": {"V": 0.041, "Si": 0.042, "Te": 0.039}, "rms_displacement_by_axis_at_298_K_Å": {"V": {"a": 0.086, "b": 0.088, "c": 0.081}, "Si": {"a": 0.083, "b": 0.083, "c": 0.065}, "Te": {"a": 0.104, "b": 0.105, "c": 0.098}}}, "structure": {"cell": {"a": 10.258, "b": 17.781, "c": 4.575}, "sites": [["V", "4g", 0.0581, 0.1171, 0], ["V", "4g", 0.2045, 0.9679, 0], ["V", "4h", 0.1032, 0.894, 0.5], ["V", "4h", 0.1847, 0.0605, 0.5], ["Si", "4e", 0, 0, 0.25], ["Te", "4g", 0.178, 0.8177, 0], ["Te", "4g", 0.1788, 0.6039, 0], ["Te", "4h", 0.0965, 0.2036, 0.5], ["Te", "4h", 0.1485, 0.4424, 0.5]], "relaxed_in": "r²SCAN+rVV10", "starting_structure": "a guess, made by putting other elements into another crystal's structure, and relaxing or resizing it with learned potentials"}, "ground_state": {"method": "r²SCAN+rVV10", "program": "dft", "energy_above_hull_meV_per_atom": 51, "magnetic_order": "antiferromagnetic", "kind_of_order_is_decided_in_this_method": false}, "notes_on_the_results": {"notes": ["The zone's boundary is listed only where a wave doubles the cell. The softest mode there has 72% of its kinetic energy on Te and 25% on V, and moves the atoms mostly along a.", "The displacements are rough, since they rest on long waves that slide layers, chains or molecules past one another.", "The forces are those of its calculated antiferromagnetic order at 0 K.", "The remaining notes are on the crystal's structure and ground state.", "The magnetic order is undecided, since the lowest states are too close to rank with confidence. DFT often gives a metal weak moments that the real one lacks, so this one's may not be real."]}, "run_times": {"this_property": ["r²SCAN+rVV10 single point, 38 runs (36 atoms, spin-polarised): from 9.1 min to 20 min (both of those: 64 k-points) on 16 vCPUs (Intel Xeon), summing to 8.6 h.", "r²SCAN+rVV10 single point, 164 runs (72 atoms, spin-polarised): from 7.7 min (32 k-points) to 53 min (64 k-points) on 32 vCPUs, summing to 70 h.", "phonopy, phonon spectrum and thermal properties from given force constants (36 atoms): 2 s on 4 vCPUs (AMD EPYC).", "phonopy, phonon density of states from given force constants (36 atoms): 2 s on 4 vCPUs (AMD EPYC).", "phonopy, phonon dispersion from given force constants (36 atoms): 2 s on 4 vCPUs (AMD EPYC).", "Together these used 2389 vCPU-hours."]}}